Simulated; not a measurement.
{"subject": "Segregation of O to the Σ7 (21-30)[0001] symmetric tilt boundary of Ru (hcp)", "series": ["Guests at the Σ7 (21-30)[0001] symmetric tilt boundary of Ru (hcp), in which the guest changes", "O at the grain boundaries of Ru (hcp), in which the boundary changes", "O at the Σ7 (21-30)[0001] symmetric tilt boundary of hcp metals, in which the host changes"], "method": "Plane-wave PAW r²SCAN, at a cutoff of 540 eV, with no spin–orbit coupling, zero-point energy or entropy. The periodic cell has 108 sites and one guest for every 0.61 nm² of the boundary, 8.3 Å from its images. Its size is fixed, and its second boundary, whose atoms are held, is 12.2 Å away. The learned potential PET-MAD proposed forms at the boundary from 172 starts. r²SCAN relaxed 18 of those forms, mostly the likeliest to be lowest. The perfect crystal, in a cell of 96 sites, was searched likewise. The starts had the guest both on sites and in holes, and an atom that it replaces goes to the perfect crystal. A guest beside a vacancy wasn't tried, and a large one may lie lower there. Relaxations ran to 0.015 eV/Å, looser than the program's default, on 6 k-points with a Gaussian smearing of 0.25 eV. Each energy is a single point on 39 k-points, at a smearing of 0.15 eV, with a search for lower electronic states, extrapolated to no smearing. In those the program solves a few k-points and interpolates to the rest, which isn't its default, and the search's trials take a coarser mesh. The other cells' meshes are about as dense. The other methods are such single points on r²SCAN's lowest structures, scaled to their own volume of Ru: PBEsol (510 eV, lengths × 0.9954) and RPBE (510 eV, lengths × 1.0116). Neighbours are an element's atoms up to 1.25 times as far as its nearest. A segregation energy is a form's energy less that of the guest's lowest form in the perfect crystal, so a negative one means that the boundary binds it. Whether the guest would dissolve or precipitate isn't tested.", "known_errors": "In our tests on 14 cases in metals, twice the area moved the lowest segregation energy by 0.04 eV on average (6% of the mean size, and at most 0.20 eV), and the change in the work of separation by 0.05 eV on average (5% of the mean size, and at most 0.39 eV). Harder searches on other potentials found a form over 0.05 eV lower, in the bulk or at the boundary, in none of 40 random cases, and on the faces in 1 of 40.", "lab_check": "This sort missed its lab check, of segregation energies in metals. Differences between guests' enthalpies in one metal were off by 0.43 eV, or 139% of their measured size. The median of three of our higher-energy boundaries stood for a polycrystal. Ours is the lowest site's energy at 0 K, while a measurement is made hot, and averages over many sites.", "clean_boundary": {"method": "r²SCAN", "crystal": "hcp", "sigma": 7, "disorientation_deg": 21.79, "energy_J_m2": 1.841, "excess_volume_A": 0.29, "work_of_separation_J_m2": 5.22, "roomiest_hole_radius_A": 2.02, "roomiest_hole_radius_in_the_bulk_A": 1.89, "repeat_in_coincidence_cells": 1, "found_by": "A search of 1,330 trials on interatomic potentials, ranked by the learned PET-MAD, varied the grains' slide, the boundary's number of atoms and its repeat, at the crystal's composition. r²SCAN relaxed the lowest candidates, and this is the lowest of those that ended soundly, or the simplest that ties with it."}, "in_the_perfect_crystal": [{"form": "interstitial", "r²SCAN": {"nearest_site_of_the_clean_cell_A": 1.49, "guest_to_neighbours_A": {"Ru": [1.87, 1.9, 1.91, 1.91]}, "guest_Voronoi_volume_A3": 9.8, "largest_move_of_the_host_A": 0.38, "guest_Bader_charge_e": -0.98}}, {"form": "in place of Ru", "r²SCAN": {"site_without_the_guest": {"neighbours": "12 Ru at a mean 2.67 Å", "Voronoi_volume_A3": 13.5}, "guest_off_that_site_A": 1.0, "guest_to_neighbours_A": {"Ru": [1.97, 1.97, 1.97]}, "guest_Voronoi_volume_A3": 13.0, "largest_move_of_the_host_A": 0.05, "guest_Bader_charge_e": -0.89, "above_the_lowest_eV": 0.29}}], "at_the_boundary": [{"form": "interstitial, 0.7 Å from the plane", "such_places_per_nm2": 6.56, "r²SCAN": {"nearest_site_of_the_clean_cell_A": 1.46, "guest_to_neighbours_A": {"Ru": [1.97, 2.07, 2.09, 2.15, 2.23]}, "guest_Voronoi_volume_A3": 11.0, "largest_move_of_the_host_A": 0.68, "guest_Bader_charge_e": -1.0, "segregation_energy_eV": -2.05}}, {"form": "interstitial, 0.7 Å from the plane", "such_places_per_nm2": 6.56, "r²SCAN": {"nearest_site_of_the_clean_cell_A": 1.75, "guest_to_neighbours_A": {"Ru": [1.95, 2.01, 2.02, 2.22]}, "guest_Voronoi_volume_A3": 11.0, "largest_move_of_the_host_A": 0.24, "guest_Bader_charge_e": -0.97, "segregation_energy_eV": -2.02}}, {"form": "interstitial, 1.9 Å from the plane", "such_places_per_nm2": 6.56, "r²SCAN": {"nearest_site_of_the_clean_cell_A": 1.16, "guest_to_neighbours_A": {"Ru": [1.96, 2.01, 2.02, 2.21]}, "guest_Voronoi_volume_A3": 11.1, "largest_move_of_the_host_A": 0.92, "guest_Bader_charge_e": -0.97, "segregation_energy_eV": -1.9}}, {"form": "interstitial, 0.6 Å from the plane", "such_places_per_nm2": 6.56, "r²SCAN": {"nearest_site_of_the_clean_cell_A": 1.72, "guest_to_neighbours_A": {"Ru": [2.0, 2.0, 2.01, 2.11]}, "guest_Voronoi_volume_A3": 11.4, "largest_move_of_the_host_A": 0.3, "guest_Bader_charge_e": -0.99, "segregation_energy_eV": -1.83}}, {"form": "interstitial, 1.8 Å from the plane", "such_places_per_nm2": 6.56, "r²SCAN": {"nearest_site_of_the_clean_cell_A": 1.05, "guest_to_neighbours_A": {"Ru": [2.0, 2.0, 2.01, 2.1]}, "guest_Voronoi_volume_A3": 11.4, "largest_move_of_the_host_A": 1.02, "guest_Bader_charge_e": -0.99, "segregation_energy_eV": -1.83}}, {"form": "in place of Ru, on the plane", "such_places_per_nm2": 3.28, "r²SCAN": {"site_without_the_guest": {"neighbours": "9 Ru at a mean 2.61 Å", "Voronoi_volume_A3": 14.0}, "guest_off_that_site_A": 1.17, "guest_to_neighbours_A": {"Ru": [2.03, 2.04, 2.06, 2.23]}, "guest_Voronoi_volume_A3": 13.0, "largest_move_of_the_host_A": 0.2, "guest_Bader_charge_e": -0.97, "segregation_energy_eV": -1.64}}, {"form": "interstitial, 0.2 Å from the plane", "such_places_per_nm2": 6.56, "r²SCAN": {"nearest_site_of_the_clean_cell_A": 1.7, "guest_to_neighbours_A": {"Ru": [2.0, 2.01, 2.02, 2.12]}, "guest_Voronoi_volume_A3": 11.4, "largest_move_of_the_host_A": 0.32, "guest_Bader_charge_e": -1.0, "segregation_energy_eV": -1.63}}, {"form": "in place of Ru, 1.4 Å from the plane (the tightest site)", "such_places_per_nm2": 3.28, "r²SCAN": {"site_without_the_guest": {"neighbours": "11 Ru at a mean 2.64 Å", "Voronoi_volume_A3": 13.3}, "guest_off_that_site_A": 1.15, "guest_to_neighbours_A": {"Ru": [2.05, 2.08, 2.11, 2.28, 2.37]}, "guest_Voronoi_volume_A3": 12.8, "largest_move_of_the_host_A": 0.86, "guest_Bader_charge_e": -0.98, "segregation_energy_eV": -1.57}}, {"form": "interstitial, 0.6 Å from the plane", "such_places_per_nm2": 6.56, "r²SCAN": {"nearest_site_of_the_clean_cell_A": 1.74, "guest_to_neighbours_A": {"Ru": [1.99, 1.99, 2.05, 2.05]}, "guest_Voronoi_volume_A3": 10.5, "largest_move_of_the_host_A": 0.38, "guest_Bader_charge_e": -0.99, "segregation_energy_eV": -1.48}}, {"form": "interstitial, 2.3 Å from the plane", "such_places_per_nm2": 6.56, "r²SCAN": {"nearest_site_of_the_clean_cell_A": 1.47, "guest_to_neighbours_A": {"Ru": [1.96, 2.01, 2.03, 2.04]}, "guest_Voronoi_volume_A3": 10.9, "largest_move_of_the_host_A": 0.75, "guest_Bader_charge_e": -0.98, "segregation_energy_eV": -1.22}}, {"form": "interstitial, 0.6 Å from the plane", "such_places_per_nm2": 6.56, "r²SCAN": {"nearest_site_of_the_clean_cell_A": 1.22, "guest_to_neighbours_A": {"Ru": [1.93, 2.0, 2.01, 2.02]}, "guest_Voronoi_volume_A3": 11.5, "largest_move_of_the_host_A": 0.86, "guest_Bader_charge_e": -0.99, "segregation_energy_eV": -1.2}}, {"form": "interstitial, 1.6 Å from the plane", "such_places_per_nm2": 6.56, "r²SCAN": {"nearest_site_of_the_clean_cell_A": 1.41, "guest_to_neighbours_A": {"Ru": [1.91, 1.96, 1.96, 2.08]}, "guest_Voronoi_volume_A3": 11.1, "largest_move_of_the_host_A": 0.74, "guest_Bader_charge_e": -0.98, "segregation_energy_eV": -1.04}}, {"form": "interstitial, 1.8 Å from the plane", "such_places_per_nm2": 6.56, "r²SCAN": {"nearest_site_of_the_clean_cell_A": 1.13, "guest_to_neighbours_A": {"Ru": [1.99, 2.08, 2.11, 2.12, 2.17]}, "guest_Voronoi_volume_A3": 10.7, "largest_move_of_the_host_A": 0.93, "guest_Bader_charge_e": -1.01, "segregation_energy_eV": -1.03}}, {"form": "interstitial, 3.0 Å from the plane", "such_places_per_nm2": 6.56, "r²SCAN": {"nearest_site_of_the_clean_cell_A": 1.03, "guest_to_neighbours_A": {"Ru": [1.98, 2.1, 2.11, 2.12, 2.13]}, "guest_Voronoi_volume_A3": 10.5, "largest_move_of_the_host_A": 1.02, "guest_Bader_charge_e": -1.0, "segregation_energy_eV": -0.88}}, {"form": "interstitial, 3.4 Å from the plane", "such_places_per_nm2": 6.56, "r²SCAN": {"nearest_site_of_the_clean_cell_A": 1.04, "guest_to_neighbours_A": {"Ru": [2.0, 2.01, 2.03, 2.23, 2.38]}, "guest_Voronoi_volume_A3": 11.0, "largest_move_of_the_host_A": 1.15, "guest_Bader_charge_e": -0.98, "segregation_energy_eV": -0.87}}, {"form": "interstitial, 1.6 Å from the plane", "such_places_per_nm2": 6.56, "r²SCAN": {"nearest_site_of_the_clean_cell_A": 1.15, "guest_to_neighbours_A": {"Ru": [1.98, 1.98, 2.03, 2.06]}, "guest_Voronoi_volume_A3": 10.8, "largest_move_of_the_host_A": 0.84, "guest_Bader_charge_e": -1.0, "segregation_energy_eV": -0.84}}, {"form": "interstitial, 3.5 Å from the plane", "such_places_per_nm2": 6.56, "r²SCAN": {"nearest_site_of_the_clean_cell_A": 1.46, "guest_to_neighbours_A": {"Ru": [1.95, 1.99, 2.01, 2.01]}, "guest_Voronoi_volume_A3": 10.7, "largest_move_of_the_host_A": 0.95, "guest_Bader_charge_e": -0.98, "segregation_energy_eV": -0.84}}, {"form": "interstitial, 0.6 Å from the plane", "such_places_per_nm2": 6.56, "r²SCAN": {"nearest_site_of_the_clean_cell_A": 1.49, "guest_to_neighbours_A": {"Ru": [1.93, 1.93, 1.93, 1.93]}, "guest_Voronoi_volume_A3": 10.0, "largest_move_of_the_host_A": 0.44, "guest_Bader_charge_e": -0.97, "segregation_energy_eV": -0.69}}], "lowest_form": {"segregation_energy_eV": {"r²SCAN": -2.05, "PBEsol": -2.14, "RPBE": -1.88}, "agreement": "The methods agree on the sign. In r²SCAN, PBEsol and RPBE the boundary binds the guest. They span 0.26 eV, or 12% of the largest."}, "cohesion": {"method": "The cell is parted at the weakest cut that was found for the clean boundary (others may be as weak) by 13 Å of vacuum, with a dipole correction, and relaxed. The change in the work of separation is the guest's energy on the faces less that in its lowest form at the boundary (Rice and Wang's measure), so a positive one strengthens it and a negative one embrittles it. This is ideal brittle parting, with no plasticity, and it matters only as far as the guest gathers there. r²SCAN relaxed 19 of the potential's forms on the faces. Places that would also send a loosely bound Ru atom of the face to the perfect crystal aren't counted.", "lab_check": "This sort passed its lab check, of the sign of a guest's effect on cohesion in metals. Most of those measurements are loose, and the size of the change is unchecked.", "doubts": ["Some of these results are doubtful; see the notes after them."], "with_the_guest_in_its_lowest_form_on_or_just_under_either_face": {"form": "added, 0.3 Å beyond the outermost plane of a face", "r²SCAN": {"guest_to_neighbours_A": {"Ru": [2.0, 2.06, 2.1]}, "largest_move_of_the_host_A": 0.09, "guest_Bader_charge_e": -0.96, "change_in_work_function_eV": 0.09, "segregation_energy_eV": -4.05}, "change_in_work_of_separation_eV_per_guest": {"r²SCAN": -2.0, "PBEsol": -2.19, "RPBE": -2.21}, "at_this_coverage": {"r²SCAN": {"J_m2": -0.53, "percent_of_the_clean_work": -10.1}}, "agreement": "The methods agree on the sign. In r²SCAN, PBEsol and RPBE it lowers the work of separation of the boundary. They span 0.21 eV, or 10% of the largest."}, "with_the_guest_left_where_that_cut_finds_it": {"form": "added, 1.1 Å beyond the outermost plane of a face", "r²SCAN": {"guest_to_neighbours_A": {"Ru": [1.88, 1.91]}, "largest_move_of_the_host_A": 0.12, "guest_Bader_charge_e": -0.85, "change_in_work_function_eV": 0.49, "segregation_energy_eV": -4.04}, "change_in_work_of_separation_eV_per_guest": {"r²SCAN": -2.0, "PBEsol": -2.06, "RPBE": -2.22}, "at_this_coverage": {"r²SCAN": {"J_m2": -0.53, "percent_of_the_clean_work": -10.1}}, "agreement": "The methods agree on the sign. In r²SCAN, PBEsol and RPBE it lowers the work of this parting, which isn't the easiest. They span 0.22 eV, or 10% of the largest."}, "notes_on_the_results": {"doubts": ["In r²SCAN, PBEsol and RPBE, on the faces, the cell without the guest is magnetic, which may be an artefact."]}}, "structure": {"about": "The lowest form at the boundary, relaxed in r²SCAN, in Å, from the guest outwards. The boundary is normal to z.", "cell": [[4.262, 7.154, 0.0], [-4.262, 7.154, 0.0], [0.0, 0.0, 24.483]], "atoms": "O 0.00 0.00 0.00; Ru 1.97 0.03 -0.03; Ru -0.77 0.93 1.69; Ru -0.75 0.84 -1.76; Ru -0.80 -1.64 1.15; Ru -0.77 -1.65 -1.28; Ru -2.95 -0.06 0.29; Ru 1.43 -2.60 -0.06; Ru -0.73 2.95 -0.05; Ru 1.43 2.40 1.44; Ru 1.44 2.33 -1.53; Ru 1.41 0.35 3.25; Ru 1.41 -2.20 2.51; Ru 1.42 0.28 -3.34; Ru 1.43 -2.27 -2.61; Ru -0.71 -1.17 3.66; Ru -2.84 2.33 -1.50; Ru -0.70 -1.24 -3.79; Ru 3.58 0.92 1.73; Ru 3.61 0.85 -1.80; Ru -0.71 -4.21 -0.05; Ru -2.85 0.35 3.21; Ru -0.73 3.40 2.68; Ru -0.72 3.34 -2.77; Ru -2.85 -2.23 2.53; Ru -2.84 0.27 -3.37; Ru -2.84 -2.29 -2.65; Ru -0.72 -3.73 2.67; Ru -0.72 1.36 4.41; Ru 1.40 4.51 -0.08; Ru -0.70 -3.80 -2.77; Ru -0.71 1.30 -4.52; Ru 1.41 -4.73 1.44; Ru 3.54 -1.16 3.66; Ru 1.41 2.90 4.14; Ru 1.42 2.83 -4.24; Ru 1.41 -1.68 5.11; Ru -0.67 5.50 1.15; Ru 1.42 -1.76 -5.22; Ru -0.67 5.52 -1.26; Ru -2.85 -1.67 5.11; Ru 1.41 -4.24 4.14; Ru 1.41 0.85 5.88; Ru -2.84 -1.76 -5.22; Ru 1.42 0.78 -5.99; Ru 1.42 -4.32 -4.24; Ru -0.72 -3.21 5.35; Ru -0.72 -0.67 6.29; Ru -0.71 -3.29 -5.46; Ru -0.71 -0.74 -6.38; Ru -2.85 0.85 5.88; Ru -2.84 0.78 -5.98; Ru -0.72 3.94 5.35; Ru -0.71 3.86 -5.46; Ru -0.72 5.92 -3.78; Ru 3.55 -0.66 6.29; Ru -0.72 1.88 7.03; Ru -0.72 -5.79 4.42; Ru 3.55 -0.74 -6.38; Ru -0.71 1.79 -7.16; Ru -0.71 -5.85 -4.52; Ru 1.41 3.41 6.81; Ru 1.42 3.33 -6.92; Ru 1.41 -3.74 6.81; Ru 1.41 -1.20 7.77; Ru 1.42 -3.83 -6.91; Ru 1.42 -1.26 -7.86; Ru -2.85 -1.19 7.76; Ru -2.84 -1.26 -7.87; Ru -0.72 -2.72 8.04; Ru -0.71 -2.80 -8.13; Ru 1.41 1.36 8.47; Ru 1.42 1.27 -8.61; Ru -0.72 -5.28 7.04; Ru -0.72 -0.15 8.92; Ru -0.71 -5.36 -7.16; Ru -2.85 1.37 8.47; Ru -0.71 -0.25 -9.07; Ru -2.84 1.27 -8.61; Ru -0.72 4.43 8.04; Ru -0.71 4.36 -8.13; Ru 3.55 -0.15 8.92; Ru 3.55 -0.25 -9.07; Ru -0.72 2.38 9.63; Ru -0.71 2.29 -9.76; Ru 1.41 -3.20 9.52; Ru 1.42 -3.31 -9.59; Ru 1.41 3.95 9.52; Ru 1.42 3.84 -9.59; Ru 1.41 -0.66 10.54; Ru 1.42 -0.80 -10.56; Ru -0.72 -4.77 9.63; Ru -0.71 -4.86 -9.76; Ru -2.85 -0.66 10.54; Ru -2.85 -0.80 -10.56; Ru -0.72 -2.11 10.79; Ru -0.71 -2.29 -10.83; Ru 1.41 1.71 10.99; Ru 1.41 1.74 -11.11; Ru -2.85 1.71 10.99; Ru -2.85 1.74 -11.11; Ru -0.71 4.87 -10.83; Ru -0.72 0.18 -11.90; Ru -0.72 5.04 10.79; Ru 3.55 0.18 -11.90; Ru -0.72 2.76 12.15; Ru 1.41 -2.79 12.19; Ru -0.72 -4.39 12.15; Ru 1.41 4.36 12.19"}, "run_times": ["relaxations with the learned potential PET-MAD, which propose the guest's sites, 3 runs (96 to 108 atoms): 138 to 624 s each on 16 vCPUs (AMD EPYC).", "r²SCAN relaxation, 35 runs (96 to 109 atoms): 108 to 1,009 s each on 8 vCPUs (AMD EPYC).", "r²SCAN single point, with a search for lower electronic states, in the DFT code, 2 runs (96 to 109 atoms): 428 to 2,256 s each on 16 vCPUs (AMD EPYC, Intel Xeon).", "r²SCAN single point, with a search for lower electronic states, in the DFT code, 18 runs (96 to 109 atoms): 32 to 187 s each on one H200.", "PBEsol stresses of the perfect crystal, for its lattice, in the DFT code (2 atoms): 13 s on 16 vCPUs (AMD EPYC).", "PBEsol single point, with a search for lower electronic states, in the DFT code, 2 runs (96 to 97 atoms): 361 to 461 s each on 8 vCPUs (AMD EPYC).", "RPBE stresses of the perfect crystal, for its lattice, in the DFT code (2 atoms): 13 s on 16 vCPUs (AMD EPYC).", "RPBE single point, with a search for lower electronic states, in the DFT code, 2 runs (96 to 97 atoms): 391 to 618 s each on 8 vCPUs (AMD EPYC).", "r²SCAN single point, with a search for lower electronic states, in the DFT code, 4 runs (109 atoms): 42 to 49 s each on one H100.", "PBEsol single point, with a search for lower electronic states, in the DFT code, 2 runs (109 atoms): 23 to 69 s each on one H100.", "PBEsol single point, with a search for lower electronic states, in the DFT code, 2 runs (108 atoms): 23 to 65 s each on one H200.", "RPBE single point, with a search for lower electronic states, in the DFT code, 3 runs (108 to 109 atoms): 25 to 83 s each on one H100.", "RPBE single point, with a search for lower electronic states, in the DFT code (108 atoms): 38 s on one H200.", "r²SCAN relaxation, 7 runs (107 to 109 atoms): 29 to 40 s each on one H100.", "r²SCAN relaxation, 13 runs (107 to 109 atoms): 572 to 2,549 s each on 16 vCPUs (AMD EPYC, AMD EPYC 9R45, Intel Xeon, Intel Xeon 6975P-C, Intel Xeon Platinum 8488C).", "r²SCAN relaxation, 6 runs (109 atoms): 27 to 41 s each on one H200.", "r²SCAN single point, with a search for lower electronic states, in the DFT code (109 atoms): 2,694 s on 32 vCPUs (Intel Xeon).", "PBEsol single point, with a search for lower electronic states, in the DFT code, in which at least one calculation stopped for want of memory: 199 s on 16 vCPUs (Intel Xeon).", "PBEsol single point, with a search for lower electronic states, in the DFT code (109 atoms): 1,155 s on 32 vCPUs (AMD EPYC).", "RPBE single point, with a search for lower electronic states, in the DFT code, in which at least one calculation stopped for want of memory: 539 s on 16 vCPUs (Intel Xeon).", "RPBE single point, with a search for lower electronic states, in the DFT code (109 atoms): 1,370 s on 32 vCPUs (AMD EPYC)."]}